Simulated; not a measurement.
{"property": "cleavage with guests", "host": "Fe", "host_structure": "bcc", "plane": "(1 0 0)", "guest": "H between sites", "coverage": "3.22 per nm², which is 1 in 4 of the plane's own cells", "series": ["The cleavage of bcc Fe on (1 0 0), with guests between sites, 1 in 4 cells", "The cleavage of bcc Fe on (1 0 0), with H between sites"], "definition": "The guests lie in an ordered sheet at the cut. The work of separation is the energy to part the crystal at a cut, per unit area, and so is the sum of the two new faces' energies. The rigid one moves the two sides apart with no atom relaxed, and the traction is its slope with the opening. The relaxed work's change for each guest is the guest's energy on the new face less that in the crystal, which is the segregation energy in Rice and Wang's theory of embrittlement. A negative one weakens the crystal. The number of guests is fixed, as in a fast fracture, and every cell is neutral. The relaxed work takes them from their lowest form in the crystal to their lowest on a face, and the rigid one parts the crystal as it has relaxed around them. The rigid values are those of one cut. The cut one layer further along, or one that leaves the guests on the other half, can be weaker. Other defects of the same atoms in the crystal, such as a guest on a host atom's site, with that atom pushed out, weren't searched, and may be lower. The z axis is the plane's normal, so a slab's upper face is (1 0 0).", "method": "PBEsol in VASP 6.6.1 (a patched build), on 40 sites that are 13.9 Å thick, in a cell of 5.58 × 5.58 Å, with about 12.5 Å of vacuum once they're apart. The learned potential PET-OMat ranked the plane's cuts, of which PBEsol's lowest was taken, and searched the clean faces for a reconstruction in this cell. It then relaxed the guest from a grid over the faces and from just under them, and from the crystal's empty spheres near the cut, in 133 relaxations. PBEsol relaxed the lowest forms, and every value and structure here is DFT's. In the crystal the plane's lattice and the cell's lean were held, and its height relaxed on the coarser mesh, so the traction at no opening isn't quite zero. The guest was given no moment of its own in its relaxations. Proposed forms in which a layer peels off, or a whole dense plane of a clean face slides onto other sites, were left out, since in a metastable crystal they begin another phase. The slab's middle, with 8 of its atoms, was held as in the crystal. The rest was relaxed on 25 k-points, and the energy is on 64 k-points, with Methfessel–Paxton smearing of 0.16 eV and, where its faces differ, a dipole correction. A relaxation had that only if the slab has a gap and its two vacuum levels differ by over 1 eV. The closed cell has the same points in the plane, and its cut was opened by lengthening its third vector, with fewer points along that as it opens, which can move the curve's tail by up to 3% of the work. All values are from plane waves to 600 eV and the PAW datasets Fe_sv_GW and H_GW. Stresses were corrected for the basis's Pulay stress. The runs had collinear spin, from a ferromagnetic start. r²SCAN, RPBE and r²SCAN+rVV10 repeated the key energies, and the traction at PBEsol's peak, as single points on its structures, strained to their own lattices, but for r²SCAN+rVV10, which is on r²SCAN's. The other functionals had the starting moments of PBEsol's magnetic states, and tried no others. Bader's charges are from critic2. Neighbours are listed out to 2.95 Å, or to 1.22 times the nearest one's distance if that is more, and gaps are those on the k-mesh. There is no spin–orbit coupling, zero-point motion or temperature.", "known_errors": "On the cases calculated so far, the main method passed its check against published measurements, most of them taken from abstracts or at second hand: against hydrogen's measured heats of adsorption on metals, less those of solution, the sign was right in 16 of 16. The size was off by 27% (0.19 eV) at the median of 16, and typically 1.3 times the measured one, and the order was right in 96% of the pairs whose measurements differ by over 30%. In a few tests, a finer k-mesh, a thicker slab or single points in a second code, our DFT code, moved a guest's change in the relaxed work by about 0.01 eV, or under 1% of its cell's work. A harder search of 9 random cases moved none by over 0.01 eV. Those forms are included, but a face, or a guest on a site, may have a lower one too. The changes in the rigid work and the traction depend far more on the guest's form, and on how it lies to the cut: with N in AlN, two equally low forms give the first as 0.0 and −1.0 eV. r²SCAN overstates ferromagnetic metals' moments, so PBEsol is the main method here.", "doubts": ["Some of these results are doubtful; see the notes after them."], "change_in_the_relaxed_work_eV_per_guest": {"PBEsol": -0.81, "r2SCAN": -0.28, "RPBE": -0.47, "r2SCAN+rVV10": null}, "agreement_on_that_change": "The methods agree on the sign. They span 0.53 eV, or 102% of their mean size.", "change_in_the_relaxed_work_percent": {"PBEsol": -6.7, "r2SCAN": -2.9, "RPBE": -5.2, "r2SCAN+rVV10": null}, "change_in_the_rigid_work_eV_per_guest": {"PBEsol": -0.52, "r2SCAN": -0.12, "RPBE": -0.3, "r2SCAN+rVV10": null}, "change_in_the_peak_traction_percent": {"PBEsol": -4.0, "r2SCAN": 1.7, "RPBE": -0.3, "r2SCAN+rVV10": null}, "agreement_on_the_traction's_change": "The methods disagree on the sign. The methods span 5.7 percentage points, or 285% of their mean size.", "relaxed_work_of_separation_J_per_m2": {"with_guests": {"PBEsol": 5.79, "r2SCAN": 4.63, "RPBE": 4.16, "r2SCAN+rVV10": 5.26}, "clean": {"PBEsol": 6.21, "r2SCAN": 4.77, "RPBE": 4.39, "r2SCAN+rVV10": null}}, "peak_traction_GPa": {"with_guests": {"PBEsol": 39.4, "r2SCAN": 32.8, "RPBE": 30.1, "r2SCAN+rVV10": 34.5}, "clean": {"PBEsol": 41.0, "r2SCAN": 32.2, "RPBE": 30.2, "r2SCAN+rVV10": null}}, "cut": {"bonds_broken_in_the_cell": "16 Fe–Fe of 2.41 Å, 8 Fe–Fe of 2.79 Å", "outermost_atoms": "4 Fe on both faces", "gap_between_its_atomic_planes_ang": 1.39}, "perfect_crystal_PBEsol": {"space_group": "Im-3m (229)", "conventional_cell_to_which_the_indices_refer": {"a_ang": 2.788}, "atoms": [{"element": "Fe", "neighbours_ang": "8 Fe at 2.415, 6 Fe at 2.788", "bader_charge_e": 0.0, "moment_muB": 2.11}]}, "guest_in_the_crystal_PBEsol": {"distance_from_the_cut's_middle_ang": 0.0, "neighbours_ang": "4 Fe at 1.633, 4 Fe at 2.544", "bader_charge_e": -0.36, "moment_muB": -0.02, "expansion_along_the_normal_ang": 0.07, "starts_on_the_coarser_mesh": [{"start": "one of the search's", "ended": "as the one given"}, {"start": "one of the search's", "energy_eV": 0.0}, {"start": "a shake of the best", "energy_eV": 0.0, "ended": "before it had converged"}], "structure": {"cell_ang": [[5.576, 0.0, 0.0], [0.0, 5.576, 0.0], [0.0, 0.0, 14.01]], "atoms_ang": ["Fe 1.328 -1.389 0.723", "Fe 2.783 -2.791 2.104", "Fe 4.175 -4.177 3.507", "Fe 5.571 -5.571 4.898", "Fe 6.965 -6.965 6.290", "Fe 8.360 -8.360 7.683", "Fe 9.754 -9.753 9.075", "Fe 11.148 -11.150 10.466", "Fe 12.534 -12.541 11.869", "Fe 13.936 -13.997 13.250", "Fe 1.383 1.399 0.691", "Fe 2.783 0.013 2.104", "Fe 4.176 -1.389 3.504", "Fe 5.571 -2.784 4.898", "Fe 6.965 -4.177 6.290", "Fe 8.360 -5.571 7.683", "Fe 9.752 -6.965 9.076", "Fe 11.148 -8.357 10.466", "Fe 12.530 -9.753 11.858", "Fe 13.936 -11.086 13.250", "Fe 4.239 -1.389 0.723", "Fe 5.571 -2.795 2.116", "Fe 6.968 -4.177 3.507", "Fe 8.360 -5.573 4.897", "Fe 9.754 -6.965 6.290", "Fe 11.148 -8.360 7.683", "Fe 12.541 -9.753 9.075", "Fe 13.936 -11.149 10.469", "Fe 15.338 -12.541 11.869", "Fe 16.724 -13.942 13.282", "Fe 4.184 1.399 0.691", "Fe 5.571 0.017 2.116", "Fe 6.967 -1.389 3.504", "Fe 8.360 -2.782 4.897", "Fe 9.754 -4.177 6.290", "Fe 11.148 -5.571 7.683", "Fe 12.543 -6.965 9.076", "Fe 13.936 -8.358 10.469", "Fe 15.341 -9.753 11.858", "Fe 16.724 -11.141 13.282", "H 8.360 -12.541 -0.018"]}}, "guest_on_a_face_PBEsol": {"face": "upper", "height_over_the_host's_outermost_atom_ang": 0.37, "neighbours_ang": "1 Fe at 1.732, 1 Fe at 1.888, 2 Fe at 2.040, 1 Fe at 2.187", "bader_charge_e": -0.37, "moment_muB": -0.02, "work_function_eV": {"upper_face": 3.99, "lower_face": 4.02}, "moment_muB_per_cell": 91.31, "starts_on_the_coarser_mesh": [{"start": "one of the search's", "energy_eV": 0.09, "face": "upper", "height_over_the_host's_outermost_atom_ang": 1.07, "neighbours_ang": "2 Fe at 1.686, 2 Fe at 2.855", "moment_muB": -0.03}, {"start": "one of the search's", "ended": "as the one given"}, {"start": "one of the search's", "energy_eV": 0.0}, {"start": "one of the search's", "energy_eV": 0.43, "face": "upper", "height_over_the_host's_outermost_atom_ang": -0.31, "neighbours_ang": "2 Fe at 1.656, 2 Fe at 1.756, 2 Fe at 2.878", "moment_muB": -0.02}, {"start": "a shake of the best", "energy_eV": 0.09, "ended": "before it had converged", "face": "upper", "height_over_the_host's_outermost_atom_ang": 0.23, "neighbours_ang": "1 Fe at 1.651, 1 Fe at 1.779, 1 Fe at 1.884, 1 Fe at 2.156, 1 Fe at 2.247", "moment_muB": -0.02}], "structure": {"cell_ang": [[5.576, 0.0, 0.0], [0.0, 5.576, 0.0], [0.0, 0.0, 25.0]], "atoms_ang": ["Fe 1.385 -1.402 6.252", "Fe 2.784 -2.791 7.623", "Fe 4.178 -4.185 9.045", "Fe 5.574 -5.577 10.440", "Fe 6.970 -6.970 11.826", "Fe 8.364 -8.364 13.220", "Fe 9.760 -9.756 14.607", "Fe 11.149 -11.157 15.998", "Fe 12.567 -12.525 17.431", "Fe 13.885 -14.042 18.791", "Fe 1.391 1.392 6.250", "Fe 2.783 -0.005 7.624", "Fe 4.179 -1.397 9.045", "Fe 5.575 -2.789 10.440", "Fe 6.970 -4.182 11.826", "Fe 8.364 -5.576 13.220", "Fe 9.759 -6.969 14.605", "Fe 11.164 -8.351 15.996", "Fe 12.532 -9.769 17.396", "Fe 14.039 -11.053 18.783", "Fe 4.180 -1.396 6.250", "Fe 5.571 -2.793 7.623", "Fe 6.967 -4.185 9.045", "Fe 8.362 -5.577 10.440", "Fe 9.758 -6.970 11.826", "Fe 11.152 -8.364 13.220", "Fe 12.547 -9.757 14.605", "Fe 13.950 -11.142 15.997", "Fe 15.322 -12.560 17.396", "Fe 16.783 -13.885 18.794", "Fe 4.173 1.385 6.251", "Fe 5.572 -0.004 7.623", "Fe 6.966 -1.398 9.045", "Fe 8.362 -2.789 10.440", "Fe 9.758 -4.182 11.826", "Fe 11.152 -5.576 13.220", "Fe 12.548 -6.968 14.611", "Fe 13.934 -8.366 15.998", "Fe 15.355 -9.736 17.407", "Fe 16.625 -11.206 18.791", "H 12.516 -1.423 19.162"]}}, "clean_slab_PBEsol": {"work_function_eV": 4.01, "moment_muB_per_cell": 92.47, "largest_move_from_the_crystal's_sites_ang": 0.01}, "rigid_opening_with_guests_PBEsol": {"columns": ["opening_ang", "energy_J_per_m2", "traction_GPa", "largest_moment_muB"], "rows": ["0 | 0.0 | 0.09 | 2.22", "0.25 | 0.39 | 27.6 | 2.41", "0.45 | 1.059 | 37.4 | 2.51", "0.6 | 1.643 | 39.4 | 2.56", "0.65 | 1.841 | 39.2 | 2.58", "0.9 | 2.786 | 34.5 | 2.64", "1.4 | 4.162 | 20.6 | 2.82", "2.2 | 5.272 | 8.56 | 2.9", "apart | 5.955 | – | 2.88"]}, "rigid_opening_clean_PBEsol": {"columns": ["opening_ang", "energy_J_per_m2", "traction_GPa", "largest_moment_muB"], "rows": ["0 | 0.0 | 0.3 | 2.11", "0.25 | 0.413 | 28.7 | 2.34", "0.45 | 1.104 | 38.9 | 2.47", "0.65 | 1.917 | 41.0 | 2.54", "0.9 | 2.909 | 36.9 | 2.6", "1.4 | 4.327 | 20.5 | 2.78", "2.2 | 5.454 | 9.22 | 2.89", "apart | 6.221 | – | 2.87"]}, "notes_on_the_results": {"doubts": ["r²SCAN+rVV10 gave no result for the clean crystal. Its run crashed, or ran out of time or memory."]}, "run_times": ["PBEsol relaxation of the crystal, in VASP (1 atoms): 169 s on 16 vCPUs (AMD EPYC).", "a search of cuts and their faces on the learned potential PET-OMat (10 atoms): 63 s on 16 vCPUs (AMD EPYC).", "PBEsol relaxation of a slab, in VASP (10 atoms): 388 s on 16 vCPUs (AMD EPYC).", "PBEsol relaxation of a slab, from a shake, in VASP (10 atoms): 1,661 s on 16 vCPUs (AMD EPYC).", "a search of faces in a wider cell on the learned potential PET-OMat (40 atoms): 202 s on 16 vCPUs (AMD EPYC).", "PBEsol relaxation of a slab, in VASP, 7 runs (40 to 41 atoms): 2,625 to 27,786 s each on 32 vCPUs (AMD EPYC, Intel Xeon).", "PBEsol relaxation of a slab, from a shake, in VASP, 2 runs (40 to 41 atoms): 6,963 to 18,763 s each on 32 vCPUs (AMD EPYC).", "a search of a guest's sites on the learned potential PET-OMat (40 atoms): 54 s on 16 vCPUs (AMD EPYC).", "PBEsol single point of the closed cell, in VASP, 3 runs (40 to 41 atoms): 1,104 to 4,522 s each on 32 vCPUs (AMD EPYC, Intel Xeon).", "PBEsol single point of a slab, in VASP, 4 runs (40 to 41 atoms): 4,225 to 13,154 s each on 32 vCPUs (AMD EPYC).", "PBEsol single point of a partly opened cut, in VASP, 13 runs (40 to 41 atoms): 2,888 to 10,017 s each on 32 vCPUs (AMD EPYC, Intel Xeon).", "r²SCAN relaxation of the crystal, in VASP (1 atoms): 167 s on 16 vCPUs (AMD EPYC).", "r²SCAN single point of the closed cell, in VASP, 2 runs (40 to 41 atoms): 4,230 to 8,361 s each on 32 vCPUs (AMD EPYC).", "r²SCAN single point of a slab, in VASP, 4 runs (40 to 41 atoms): 5,481 to 35,090 s each on 32 vCPUs (AMD EPYC).", "r²SCAN single point of a partly opened cut, in VASP, 2 runs (40 to 41 atoms): 7,136 to 13,159 s each on 32 vCPUs (AMD EPYC).", "RPBE relaxation of the crystal, in VASP (1 atoms): 84 s on 16 vCPUs (AMD EPYC).", "RPBE single point of the closed cell, in VASP, 2 runs (40 to 41 atoms): 3,686 to 4,063 s each on 32 vCPUs (AMD EPYC).", "RPBE single point of a slab, in VASP, 4 runs (40 to 41 atoms): 9,050 to 13,316 s each on 32 vCPUs (AMD EPYC, Intel Xeon).", "RPBE single point of a partly opened cut, in VASP, 2 runs (40 to 41 atoms): 5,458 to 8,225 s each on 32 vCPUs (AMD EPYC).", "r²SCAN+rVV10 single point of the closed cell, in VASP, 2 runs (40 to 41 atoms): 4,976 to 5,513 s each on 32 vCPUs (AMD EPYC).", "a single point, in VASP, with no result as it passed its time limit: 36,004 s on 32 vCPUs (Intel Xeon).", "r²SCAN+rVV10 single point of a slab, in VASP, 3 runs (40 to 41 atoms): 15,346 to 24,806 s each on 32 vCPUs (AMD EPYC, Intel Xeon).", "r²SCAN+rVV10 single point of a partly opened cut, in VASP, 2 runs (40 to 41 atoms): 7,371 to 12,454 s each on 32 vCPUs (AMD EPYC).", "a search of a guest's sites under the faces on the learned potential PET-OMat (40 atoms): 37 s on 16 vCPUs (AMD EPYC).", "a search of a guest's sites in the crystal on the learned potential PET-OMat (40 atoms): 71 s on 16 vCPUs (AMD EPYC).", "PBEsol relaxation of the crystal with its guest, in VASP, 2 runs (41 atoms): 3,282 to 11,611 s each on 32 vCPUs (AMD EPYC, Intel Xeon).", "PBEsol relaxation of the crystal with its guest, from a shake, in VASP (41 atoms): 26,289 s on 32 vCPUs (AMD EPYC)."]}